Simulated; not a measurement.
{"title": "Ordered monolayers of R–PO(OH)₂ (R = 1H,1H,2H,2H-perfluorodecyl) on bare α-Al₂O₃(0001)", "method": "Plane-wave PAW DFT in VASP 6.6.1, at 0 K with no vibrations. rev-vdW-DF2 relaxed the structures, and r²SCAN+rVV10, optB88-vdW and BEEF-vdW are single points on those. The three vdW-DFs use VASP's recommended PAW datasets at 500 eV, and r²SCAN+rVV10 harder ones at 600 eV. The single points have real-space projectors, a dipole correction and on a metal a finer mesh of k-points than the relaxations. Smearing is Gaussian, of 0.15 eV on a metal and otherwise 0.03, and energies are extrapolated to none. At each density, rigid molecules with extended chains were packed from random starts, the learned potential PET-MAD-S with D3 relaxed and varied the best of those, and DFT relaxed the lowest few. The free molecule is the lowest of up to four conformers, with its chain extended. A second search on the potential began from the lowest arrangements of the heads and their protons that it had found with ethyl tails.", "known_errors": "This kind of calculation missed our marks against measured monolayers, each of which was compared at its measured density, or else at the one with the lowest energy per molecule. For 33 layers the change of work function was off by 0.5 to 0.6 eV (69 to 87%, by the functional), mostly too negative, which is about as poor as guessing one value. Only 8 of those were measured from a clean face, and there rev-vdW-DF2 was off by 0.4 eV (56%). The tilts of 22 were off by 23° (109%), mostly too large. The thicknesses of 13 were off by 18%, and the densities of 18 by 19%, both mostly too small. The energies are unchecked. A second, harder search of 55 random layers found a packing over 0.1 eV lower for 3 of them, by up to 0.3 eV (16%). It moved their changes of work function, which depend strongly on the packing, by about 0.14 eV (12%) on average, and by up to 1.6 eV. Finer k-points moved 16 layers' energies by at most 0.02 eV (0.3% on average). The layer is a perfect crystal with at most three molecules in its cell, on a flat face. So small a cell can space the heads unevenly, which overstates a layer's crowding. A real layer has disordered chains, domains and pinholes, and may rebuild the face, as thiolates do on Cu, Ag and Au by binding adatoms. The search started from the stated form of the head, with acidic protons free to move, so another form may be lower. No barrier to forming the layer, or to its falling apart, was calculated. The energies leave out the entropy that a gas loses on binding, and any solvent, so they don't by themselves say which density forms. ", "face": {"name": "bare α-Al₂O₃(0001)", "made": "The slab was cut from the bulk crystal, with 4 Al–O₃–Al layers, of which the lowest is held. Its back is bare and relaxed. It keeps the lattice constants of r²SCAN+rVV10, and was relaxed again in each layer's own cell."}, "molecule": {"formula": "C₁₀H₆F₁₇O₃P", "smiles": "OP(=O)(O)CCC(F)(F)C(F)(F)C(F)(F)C(F)(F)C(F)(F)C(F)(F)C(F)(F)C(F)(F)F", "R": "1H,1H,2H,2H-perfluorodecyl"}, "equation": "R–PO(OH)₂ → RPO₃H* + H*", "notation": "* marks what is on the face, and a negative energy is downhill from the clean face and the gas. The H* is on one of the face's anions. A tilt is from the face's normal, and the thickness runs from the clean face's highest atom to each molecule's highest, both other than H, and is averaged over the cell's molecules. The change of work function is that of the vacuum level over the face, against that under the slab. It leaves out band bending.", "layers": [{"molecules_per_nm²": 3.41, "area_per_molecule_Å²": 29.3, "molecules_in_the_cell": 2, "k_points": "2×4", "energy_of_the_equation_per_molecule_eV": {"rev-vdW-DF2": -4.11, "r²SCAN+rVV10": -4.57, "optB88-vdW": -4.76, "BEEF-vdW": -3.73}, "energy_per_area_in_rev-vdW-DF2_eV_per_nm²": -14.0, "change_of_work_function_eV": {"rev-vdW-DF2": 1.47, "r²SCAN+rVV10": 1.59, "optB88-vdW": 1.5, "BEEF-vdW": 1.61}, "tilt_of_each_tail_degrees": [31, 37], "thickness_Å": 15.0, "gauche_bonds_within_the_cell's_tails": 0, "each_molecule's_bonds_to_the_face_Å": ["O–Al 1.89, O–Al 1.89, O–Al 1.91", "O–Al 1.85, O–Al 1.86, O–Al 1.92"], "packings_relaxed_with_the_potential": 480, "DFT's_other_packings_above_it_eV_per_molecule": [0.0, 0.0, 0.25], "notes_on_the_results": {"doubts": ["Protons moved as it relaxed. In each cell the molecules have given 4 to the face, where by the equation they give 2. The values are of the relaxed structure.", "One of the face's Al has moved by 1.1 Å under the layer, and the values include that change of the face."]}}, {"molecules_per_nm²": 2.56, "area_per_molecule_Å²": 39.1, "molecules_in_the_cell": 1, "k_points": "2×4", "energy_of_the_equation_per_molecule_eV": {"rev-vdW-DF2": -4.84, "r²SCAN+rVV10": -5.33, "optB88-vdW": -5.44, "BEEF-vdW": -4.65}, "energy_per_area_in_rev-vdW-DF2_eV_per_nm²": -12.4, "change_of_work_function_eV": {"rev-vdW-DF2": 1.39, "r²SCAN+rVV10": 1.48, "optB88-vdW": 1.4, "BEEF-vdW": 1.49}, "tilt_of_each_tail_degrees": [51], "thickness_Å": 12.7, "gauche_bonds_within_the_cell's_tails": 0, "each_molecule's_bonds_to_the_face_Å": ["O–Al 1.78, O–Al 1.81, O–Al 1.87"], "packings_relaxed_with_the_potential": 240, "notes_on_the_results": {"doubts": ["Protons moved as it relaxed. In each cell the molecules have given 2 to the face, where by the equation they give 1. The values are of the relaxed structure.", "One of the face's Al has moved by 2.0 Å under the layer, and the values include that change of the face."]}}, {"molecules_per_nm²": 2.04, "area_per_molecule_Å²": 48.9, "molecules_in_the_cell": 2, "k_points": "2×2", "energy_of_the_equation_per_molecule_eV": {"rev-vdW-DF2": -4.73, "r²SCAN+rVV10": -4.99, "optB88-vdW": -5.31, "BEEF-vdW": -4.66}, "energy_per_area_in_rev-vdW-DF2_eV_per_nm²": -9.7, "change_of_work_function_eV": {"rev-vdW-DF2": 0.2, "r²SCAN+rVV10": 0.27, "optB88-vdW": 0.2, "BEEF-vdW": 0.27}, "tilt_of_each_tail_degrees": [58, 62], "thickness_Å": 11.2, "gauche_bonds_within_the_cell's_tails": 0, "each_molecule's_bonds_to_the_face_Å": ["O–Al 1.79, O–Al 1.83, O–Al 1.95", "O–Al 1.79, O–Al 1.81, O–Al 1.86"], "packings_relaxed_with_the_potential": 466, "DFT's_other_packings_above_it_eV_per_molecule": [0.04, 0.51], "notes_on_the_results": {"doubts": ["Protons moved as it relaxed. In each cell the molecules have given 4 to the face, where by the equation they give 2. The values are of the relaxed structure.", "One of the face's Al has moved by 0.9 Å under the layer, and the values include that change of the face."]}}], "between_the_densities": {"molecules_per_nm²_with_the_lowest_energy_per_molecule": {"rev-vdW-DF2": 2.56, "r²SCAN+rVV10": 2.56, "optB88-vdW": 2.56, "BEEF-vdW": 2.04}, "one_density_is_within_0.05_eV_of_the_lowest_in_every_method": true, "energy_of_each_added_molecule_eV": {"from 2.04 to 2.56 per nm²": {"rev-vdW-DF2": -5.3, "r²SCAN+rVV10": -6.7, "optB88-vdW": -6.0, "BEEF-vdW": -4.6}, "from 2.56 to 3.41 per nm²": {"rev-vdW-DF2": -1.9, "r²SCAN+rVV10": -2.3, "optB88-vdW": -2.7, "BEEF-vdW": -1.0}}, "note": "An added molecule's energy is a small difference between two layers, which magnifies their errors several times."}, "structure_of_one_layer": {"molecules_per_nm²": 3.41, "cell_Å": [[1.797, 12.447, 0.0], [-4.491, 1.556, 0.0], [0.0, 0.0, 42.0]], "atoms_Å": ["Al -4.49 1.56 1.00 held", "O 1.12 8.37 1.14 held", "O -0.62 3.01 1.14 held", "O -3.19 2.62 1.14 held", "Al -3.59 4.15 2.00 held", "Al -1.80 2.07 2.30", "O -3.89 5.59 3.30", "O -0.23 1.62 3.31", "O -2.20 3.66 3.30", "Al -4.50 1.54 4.16", "Al -3.62 4.16 4.63", "O -0.65 3.21 5.57", "O -3.40 2.56 5.52", "O -3.15 9.82 5.51", "Al -1.86 2.07 6.42", "Al 0.02 0.01 6.74", "O -2.12 3.62 7.79", "O -0.24 8.85 7.75", "O -2.13 10.95 7.71", "Al -3.61 4.23 8.94", "Al -0.90 4.67 1.00 held", "O -1.57 0.59 1.14 held", "O -1.52 7.68 1.14 held", "O 0.40 5.74 1.14 held", "Al 0.00 7.26 2.00 held", "Al -2.69 6.75 2.29", "O -0.27 8.72 3.29", "O -1.12 6.29 3.28", "O -3.09 8.34 3.30", "Al -0.91 4.69 4.15", "Al 0.04 7.27 4.63", "O -1.48 7.91 5.46", "O 0.23 5.59 5.45", "O 0.42 12.94 5.53", "Al -2.63 6.79 6.37", "Al -0.92 4.70 6.72", "O -2.96 8.20 7.62", "O -2.96 1.16 7.60", "O -0.40 1.63 7.78", "Al -0.02 7.17 8.24", "Al -1.80 9.34 1.00 held", "O -2.47 5.26 1.14 held", "O -2.42 12.34 1.14 held", "O -0.50 10.40 1.14 held", "Al -0.90 11.93 2.00 held", "Al 0.90 9.85 2.31", "O -1.18 13.39 3.31", "O -2.00 10.96 3.31", "O 0.50 11.45 3.30", "Al -1.77 9.33 4.22", "Al -0.91 11.91 4.67", "O -2.44 12.57 5.50", "O -0.65 10.29 5.54", "O -2.30 5.14 5.47", "Al 0.91 9.78 6.50", "Al -1.76 9.37 6.90", "O 0.59 11.37 7.71", "O -3.85 5.76 7.71", "O -1.30 6.22 7.52", "Al -1.04 12.12 8.55", "O 0.24 12.67 9.85", "P 1.68 12.41 10.40", "O 2.59 13.61 10.07", "O 2.15 11.04 9.84", "C 1.55 12.24 12.18", "C 1.25 13.58 12.86", "C 0.96 13.40 14.34", "F 1.90 12.58 14.93", "F -0.26 12.78 14.52", "C 0.93 14.77 15.10", "F 2.07 15.45 14.75", "F -0.14 15.47 14.60", "C 0.86 14.73 16.66", "F 1.90 13.97 17.11", "F -0.31 14.14 17.03", "C 0.97 16.15 17.34", "F 2.22 16.64 17.11", "F 0.07 16.99 16.76", "C 0.71 16.13 18.90", "F -0.64 16.08 19.09", "F 1.27 15.02 19.45", "C 1.26 17.41 19.63", "F 0.74 18.51 19.01", "F 2.62 17.44 19.52", "C 0.92 17.47 21.16", "F -0.43 17.52 21.34", "F 1.40 16.36 21.78", "C 1.52 18.72 21.91", "F 2.87 18.67 21.93", "F 1.13 19.87 21.32", "F 1.07 18.70 23.18", "H 1.06 10.98 8.51", "H 2.49 11.80 12.56", "H 0.75 11.50 12.37", "H 0.39 14.08 12.40", "H 2.12 14.25 12.74", "O -0.51 3.60 9.90", "P -0.93 5.03 10.36", "O -2.42 5.18 10.01", "O -0.05 6.20 9.82", "C -0.75 5.16 12.15", "C -0.82 6.64 12.58", "C -1.00 6.74 14.08", "F -0.02 6.02 14.73", "F -2.21 6.18 14.44", "C -0.98 8.21 14.63", "F 0.18 8.81 14.21", "F -2.02 8.87 14.04", "C -1.07 8.34 16.19", "F 0.00 7.68 16.72", "F -2.21 7.72 16.61", "C -1.06 9.81 16.76", "F 0.13 10.40 16.44", "F -2.06 10.51 16.17", "C -1.23 9.86 18.33", "F -2.46 9.37 18.66", "F -0.28 9.07 18.88", "C -1.10 11.30 18.95", "F -1.91 12.15 18.27", "F 0.19 11.73 18.81", "C -1.48 11.36 20.47", "F -2.84 11.34 20.59", "F -0.97 10.29 21.14", "C -0.98 12.65 21.21", "F 0.36 12.64 21.35", "F -1.34 13.76 20.52", "F -1.54 12.70 22.44", "H 0.90 4.90 8.37", "H 0.22 4.72 12.44", "H -1.54 4.57 12.62", "H -1.68 7.15 12.11", "H 0.09 7.17 12.29", "H -1.55 3.36 8.57", "H -0.98 1.29 8.51"]}, "run_times": ["rev-vdW-DF2 relaxation of a molecule in VASP, with the learned potential PET-MAD-S choosing the steps, 3 runs (37 atoms): 749 to 2,086 s each on 32 vCPUs (AMD EPYC).", "single points of a molecule in VASP, in rev-vdW-DF2, optB88-vdW, BEEF-vdW (37 atoms): 1,159 s on 32 vCPUs (AMD EPYC).", "single points of a molecule in VASP, in r²SCAN+rVV10 (37 atoms): 684 s on 32 vCPUs (AMD EPYC).", "search over packings with the learned potential PET-MAD-S and D3, 54 runs (86 to 174 atoms): 669 to 2,891 s each on 32 vCPUs (AMD EPYC, Intel Xeon).", "rev-vdW-DF2 relaxation in VASP, with the learned potential PET-MAD-S choosing the steps, 12 runs (60 to 174 atoms): 703 to 5,375 s each on 32 vCPUs (AMD EPYC, Intel Xeon).", "single points in VASP, in rev-vdW-DF2, optB88-vdW, BEEF-vdW, 5 runs (60 to 174 atoms): 777 to 2,159 s each on 32 vCPUs (AMD EPYC, Intel Xeon).", "single points in VASP, in r²SCAN+rVV10, 6 runs (40 to 174 atoms): 715 to 3,430 s each on 32 vCPUs (AMD EPYC, Intel Xeon).", "single points in VASP, in rev-vdW-DF2, with spin, 3 runs (77 to 174 atoms): 726 to 1,799 s each on 32 vCPUs (AMD EPYC).", "search over packings with the learned potential PET-MAD-S and D3, 27 runs (53 to 77 atoms): 183 to 669 s each on 16 vCPUs (AMD EPYC, Intel Xeon).", "rev-vdW-DF2 relaxation in VASP, with the learned potential PET-MAD-S choosing the steps, 2 runs (40 atoms): 859 to 2,494 s each on 16 vCPUs (AMD EPYC).", "single points in VASP, in rev-vdW-DF2, optB88-vdW, BEEF-vdW (40 atoms): 728 s on 16 vCPUs (AMD EPYC)."]}